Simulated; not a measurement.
{"property": "segregation of a dopant, solute or vacancy to a planar fault", "host": "Cu", "host_structure": "fcc", "fault": "top of the slip by 1/6[1 1 -2] on (1 1 1)", "guest": "a vacancy of Cu", "series": ["Guests on sites of Cu at the top of the slip by 1/6[1 1 -2] on (1 1 1) in fcc Cu"], "definition": "A segregation energy is that of the cell with the guest at a site, less that with it at the reference, 11.4 Å from the fault's middle. A negative one means that the fault binds the guest. The crystal has slipped by 0.53 of the vector, where its energy is highest, so a negative one lowers the barrier to slip.", "method": "r²SCAN, with plane waves and PAW, in a fixed periodic cell of 132 sites, in which the faults lie 23 Å apart and the guest 8.8 Å from its images. The learned potential PET-MAD, which knows no charge, relaxed 15 starts, with the guest or its neighbours pushed off each site. r²SCAN relaxed every atom, from each ideal site, keeping each start's symmetry, with each atomic plane's centre held sideways. The plane waves faded out smoothly about a cutoff of 450 eV, with Gaussian smearing of 0.2 eV, and energies are taken to zero width. It was relaxed on 4×4×1 k-points, and its energy is on 7×7×2. The DFT code's search for lower electronic states ran on each final structure, on the coarser mesh, and included magnetic ones. PBEsol and RPBE repeated the main sites as single points on r²SCAN's structures, at 360 and 360 eV. The structures were scaled by 0.997 for PBEsol and 1.027 for RPBE, which brings the pure host to that functional's own volume. There is no spin–orbit coupling, and no vibration or temperature. Neighbours are listed out to 3.08 Å, or to 1.22 times the nearest one's distance if that is more.", "known_errors": "These segregation energies haven't been checked against measurements. Wider or longer cells, or denser k-meshes, moved the energies of ten substitutional solutes in nonmagnetic elemental metals by 0.005 eV (5%) on average, and at most by 0.02. Larger cells weren't tried in compounds. A search with three times the starts and no symmetry changed one of 13 cases drawn at random, none of them an interstitial, by over 0.01 eV. That was Ni in TiN, by 0.06, which can leave its site in several directions. A metal's expansion is an estimate, corrected by the finer mesh's stress and a guessed stiffness, and can differ by 0.05 Å from its relaxed structure's.", "segregation_energy_on_the_site_nearest_the_fault's_middle_eV": {"r2SCAN": -0.059, "PBEsol": -0.058, "RPBE": -0.052}, "agreement": "The methods agree on the sign. They span 0.007, or 12% of their mean size.", "sites": [{"height_ang": -1.06, "segregation_energy_eV": {"r2SCAN": -0.059, "PBEsol": -0.058, "RPBE": -0.052}, "r2SCAN": {"without_the_guest": {"neighbours_ang": "2 Cu at 2.471, 9 Cu at 2.529, 1 Cu at 3.018, 1 Cu at 3.081", "bader_charge_e": 0.0}, "neighbours_ang": "2 Cu at 2.379, 4 Cu at 2.487, 3 Cu at 2.497, 2 Cu at 2.530, 1 Cu at 3.039", "segregation_on_the_coarser_mesh_eV": -0.047}}, {"height_ang": -3.13, "segregation_energy_eV": {"r2SCAN": -0.002, "PBEsol": 0.0, "RPBE": -0.001}, "r2SCAN": {"without_the_guest": {"neighbours_ang": "12 Cu at 2.529", "bader_charge_e": 0.0}, "neighbours_ang": "6 Cu at 2.495, 6 Cu at 2.503", "segregation_on_the_coarser_mesh_eV": -0.004}}, {"height_ang": -5.19, "segregation_energy_eV": {"r2SCAN": 0.001}, "r2SCAN": {"without_the_guest": {"neighbours_ang": "12 Cu at 2.528", "bader_charge_e": 0.0}, "neighbours_ang": "6 Cu at 2.496, 6 Cu at 2.504", "segregation_on_the_coarser_mesh_eV": 0.009}}, {"height_ang": -9.32, "segregation_energy_eV": {"r2SCAN": -0.001}, "r2SCAN": {"without_the_guest": {"neighbours_ang": "12 Cu at 2.528", "bader_charge_e": 0.0}, "neighbours_ang": "6 Cu at 2.496, 6 Cu at 2.504", "segregation_on_the_coarser_mesh_eV": 0.003}}, {"height_ang": -11.39, "role": "the reference", "stands_at_eV": 0.0, "r2SCAN": {"without_the_guest": {"neighbours_ang": "12 Cu at 2.528", "bader_charge_e": 0.0}, "neighbours_ang": "6 Cu at 2.497, 6 Cu at 2.504"}}], "relaxation_volume_at_the_reference_from_the_cell's_pressure_r2SCAN_ang3": -3.7, "clean_fault_r2SCAN": {"energy_mJ_per_m2": 187, "expansion_along_the_normal_ang": 0.06, "volume_for_each_site_ang3": 11.46}, "perfect_crystal_r2SCAN": {"space_group": "Fm-3m (225)", "unstrained_cell_to_which_the_indices_refer": {"a_ang": 3.576, "b_ang": 3.576, "c_ang": 3.576, "alpha": 90.0, "beta": 90.0, "gamma": 90.0}, "bulk_modulus_at_fixed_shape_and_sites_GPa": 162}, "structures_r2SCAN": {"about": "The atoms are those nearest the guest, in Å from it, with z along the fault's normal.", "cell_ang": [[7.585, -4.379, 0.0], [0.0, 8.759, 0.0], [-0.594, -0.343, 22.775]], "at_a_height_of_-1.06_ang": ["Cu -0.576 1.090 2.035", "Cu 0.656 -1.044 2.035", "Cu -1.237 -2.156 0.009", "Cu -2.486 0.006 0.009", "Cu 1.239 2.158 0.009", "Cu 2.488 -0.006 0.009", "Cu -1.247 -0.720 -2.036", "Cu 0.000 1.443 -2.039", "Cu 1.250 -0.722 -2.039", "Cu 1.265 -2.191 -0.018", "Cu -1.265 2.190 -0.018", "Cu -1.876 -1.083 2.131", "Cu 1.949 1.125 2.128", "Cu 2.526 1.458 -2.047", "Cu -0.002 -2.916 -2.060", "Cu -2.526 1.457 -2.060", "Cu -0.593 -3.252 2.114", "Cu -3.113 1.112 2.114", "Cu 3.192 -1.073 2.110", "Cu 0.666 3.301 2.110", "Cu -0.590 -0.341 4.150", "Cu -1.852 3.296 2.108", "Cu 1.929 -3.252 2.108", "Cu 1.266 0.731 -4.111", "Cu -1.263 0.730 -4.114", "Cu 0.001 -1.459 -4.114", "Cu 3.782 -0.725 -2.057", "Cu 1.264 3.638 -2.057", "Cu -3.790 -2.188 0.013", "Cu -1.268 3.645 -2.067"], "at_the_reference": ["Cu -1.249 -0.721 -2.037", "Cu 1.249 0.721 2.037", "Cu -1.249 0.721 2.038", "Cu 0.000 1.443 -2.038", "Cu 0.000 -1.443 2.038", "Cu 1.249 -0.721 -2.038", "Cu 1.252 2.168 0.000", "Cu 2.504 0.000 0.000", "Cu -1.252 -2.168 0.000", "Cu 1.252 -2.168 0.000", "Cu -2.504 0.000 0.000", "Cu -1.252 2.168 0.000", "Cu -2.524 -1.457 2.055", "Cu 2.524 1.457 -2.055", "Cu 2.524 -1.457 2.055", "Cu 0.000 -2.915 -2.055", "Cu 0.000 2.915 2.055", "Cu -2.524 1.457 -2.055", "Cu -1.264 -0.730 4.113", "Cu 0.000 1.459 4.113", "Cu -1.264 0.730 -4.113", "Cu 1.264 -0.730 4.113", "Cu 0.000 -1.459 -4.113", "Cu 1.264 0.730 -4.113", "Cu 3.785 -0.726 -2.059", "Cu -1.264 -3.641 2.059", "Cu 1.264 3.641 -2.059", "Cu -3.785 0.726 2.059", "Cu -2.521 2.915 2.059", "Cu -1.264 3.641 -2.059"]}, "run_times": ["r²SCAN relaxation of the perfect crystal, in the DFT code (1 atoms): 12 s on 8 vCPUs (AMD EPYC).", "r²SCAN single points of the perfect crystal, in the DFT code (11 atoms): 170 s on 8 vCPUs (AMD EPYC).", "r²SCAN relaxations and single points along a slip, in the DFT code, 2 runs (11 atoms): 108 to 1,056 s each on 16 vCPUs (AMD EPYC).", "a search of a guest's sites and forms on the learned potential PET-MAD (132 atoms): 32 s on 16 vCPUs (Intel Xeon).", "r²SCAN runs of the wide cell without a guest, in the DFT code, 2 runs (132 atoms): 88 to 477 s each on 16 vCPUs (AMD EPYC).", "r²SCAN relaxation and single point of a guest at one site, in the DFT code, 5 runs (131 atoms): 764 to 1,647 s each on 16 vCPUs (AMD EPYC).", "PBEsol search for the perfect crystal's volume, in the DFT code (1 atoms): 4 s on 8 vCPUs (AMD EPYC).", "PBEsol single points on r²SCAN's structures, in the DFT code, 3 runs (131 atoms): 303 to 488 s each on 16 vCPUs (AMD EPYC).", "RPBE search for the perfect crystal's volume, in the DFT code (1 atoms): 6 s on 8 vCPUs (AMD EPYC).", "RPBE single points on r²SCAN's structures, in the DFT code, 3 runs (131 atoms): 282 to 478 s each on 16 vCPUs (AMD EPYC)."]}